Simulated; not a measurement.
{"formula": "La2Ni15Au2", "space_group": "R-3m", "property": "plasma frequency and Fermi velocity", "method": {"name": "r²SCAN", "program": "The DFT code and BoltzTraP2 26.3.1", "known_error": "In our tests on 28 metals, its plasma frequencies missed the measured ones by 13% in the median and were mostly too high, most of all in the magnets Fe and FeSn, at 1.7 and 2.6 times the measured."}, "notes": ["BoltzTraP2 interpolated the bands from 1794 irreducible k-points. The sums over the Fermi surface are at 300 K, without spin–orbit coupling. The plasma frequency is Drude's, unscreened. All electrons are taken to have one mean free path λ, which isn't calculated. Correlations that make electrons heavier are left out.", "These are the figures of the magnetic order that is given, and can change much with that order.", "The remaining notes are on the crystal's structure and ground state.", "r²SCAN can give a metal moments that are too large, or that the real one lacks, and can choose the wrong order."], "structure": {"cell": {"a": 8.499, "c": 12.263}, "sites": [["La", "6c", 0, 0, 0.3488], ["Ni", "9d", 0.5, 0, 0.5], ["Ni", "18f", 0.2944, 0, 0], ["Ni", "18h", 0.168, 0.832, 0.1778], ["Au", "6c", 0, 0, 0.1075]], "relaxed_in": "r²SCAN", "starting_structure": "a guess, made by putting other elements into a known structure and scaling its cell"}, "values": {"plasma_frequency_eV": 2.73, "rms_fermi_velocity_1e5_m_per_s": 1.72, "resistivity_times_mean_free_path_1e-16_ohm_m2": 16.4, "lowest_plasma_frequency_eV": 2.58, "highest_plasma_frequency_eV": 2.8, "resistivity_times_mean_free_path_along_best_axis_1e-16_ohm_m2": 16.3, "resistivity_times_mean_free_path_along_worst_axis_1e-16_ohm_m2": 16.5, "spin_polarisation_of_current_percent": 50}, "ground_state": {"method": "r²SCAN", "program": "dft", "energy_above_hull_meV_per_atom": 103, "magnetic_order": "ferromagnetic"}, "notes_on_the_results": {"notes": ["The plasma frequency is 2.80 eV in the ab plane and 2.58 along c, with a root mean square of 2.73.", "The resistivity times λ is 16.5 × 10⁻¹⁶ Ω m² in the ab plane and 16.3 along c, with a harmonic mean of 16.4.", "The mean plasma frequency is 2.36 eV for the majority spin and 1.36 eV for the minority spin, which add in squares. In these sums the two spins have 0.18 and 1.11 states per eV and atom, with root-mean-square velocities of 4.04 and 0.93 × 10⁵ m/s. With one relaxation time, the current's spin polarisation is 50%, in favour of the majority spin."]}, "run_times": {"this_property": ["r²SCAN single point with band energies, 23 runs (19 atoms, 400 k-points, spin-polarised): from 66 s (bands at 160 k-points) to 3.2 min (bands at 224 k-points) on 16 vCPUs (Intel Xeon), summing to 42 min.", "BoltzTraP2, band interpolation and Boltzmann transport, 5 runs (19 atoms): from 8 s (28 bands, 100 irreducible k-points) to 35 s (28 bands, 1,794 irreducible k-points) on 4 vCPUs (AMD EPYC), summing to 74 s.", "Together these used 11 vCPU-hours."]}}